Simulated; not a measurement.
{"formula": "Ba2AcNbO6", "space_group": "R-3", "property": "Bader charges", "method": {"name": "r²SCAN, with Bader's analysis of the density", "program": "our DFT code", "known_error": "In our tests on over 100 crystals, our DFT code's and VASP's mean charges of an element differed by 0.01 e in the median, and by about 0.3 e at most, in perchlorates, where our DFT code's match a calculation with all the electrons."}, "notes": ["A Bader charge is not an oxidation state: in a salt it's usually smaller, and in an alloy it also counts how the atoms share the space.", "Our own script averages the atoms' charges, and gives any maximum of the density on a bond between two like atoms of a non-metal or metalloid to those atoms.", "The values leave out spin–orbit coupling.", "The remaining notes are on the crystal's structure and ground state.", "In a wide-gap oxide of Ti, V, Nb, Ta, Mo or W, the gap in r²SCAN is typically 0 to 15% below the measured edge of absorption, by our tests.", "With spin–orbit coupling a gap in r²SCAN is usually too narrow, so it needn't be nearer the real one than the gap without."], "values": {"mean_charges_e": {"Ba": 1.57, "Ac": 2.22, "Nb": 2.87, "O": -1.37}, "mean_basin_volumes_Å3": {"Ba": 24.1, "Ac": 20.8, "Nb": 8.9, "O": 15.0}}, "structure": {"cell": {"a": 6.256, "c": 14.855}, "sites": [["Ba", "6c", 0, 0, 0.2554], ["Ac", "3a", 0, 0, 0], ["Nb", "3b", 0, 0, 0.5], ["O", "18f", 0.0425, 0.4485, 0.2447]], "relaxed_in": "r²SCAN", "starting_structure": "a guess, made by putting other elements into another crystal's structure, and relaxing or resizing it with learned potentials"}, "ground_state": {"method": "r²SCAN", "program": "our DFT code", "energy_above_hull_meV_per_atom": 15, "magnetic_order": "none"}, "run_times": {"this_property": ["Our DFT code, r²SCAN single point with Bader charges (10 atoms, 6×6×6 k-mesh): 30 s on 4 vCPUs (Intel Xeon)."]}}